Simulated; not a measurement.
{"series": "Hf in place of Ta at the dislocations of Ta", "what_changes": "the dislocation", "about": "These values are gathered from the members' own records, and the series may have further members that aren't given here. A pair of members is compared in the methods that have both. The methods disagree on it if two put it in opposite orders, each by more than any stated margin, and it's otherwise too close to tell if one is within that margin. Signs are counted likewise. A percentage is null where the mean size is within the margin. Agreement between methods doesn't show that they're right.", "quantities": [{"quantity": "the binding energy at the best place found, in eV (positive for attraction)", "methods_and_checks": ["Plane-wave PAW DFT, on periodic arrays of dislocations 1 to 4 nm apart. PBEsol relaxed the structures, or RPBE those of Fe, Co and Ni, and the other methods are single points. This kind of calculation narrowly missed its check against measurements. r²SCAN gave 9 of 13 bindings within a factor of 1.5 (median error 18%), while H in Al, N in Fe, O in Ta and Ag in Al were 36 to 70% too weak. Differences between like cases had 13 of 16 signs right, but a median error of 53%, where 50% was allowed. That covers only the hosts Al, Fe, Ni, Cu, Ag, Ta and W."], "members": [{"member": "1/2⟨111⟩ 71° mixed dislocation", "PBEsol": 0.45, "r²SCAN": 0.44, "RPBE": 0.43}, {"member": "1/2⟨111⟩ edge dislocation", "PBEsol": 0.52, "r²SCAN": 0.52, "RPBE": 0.5}, {"member": "1/2⟨111⟩ screw dislocation", "PBEsol": 0.2, "r²SCAN": 0.17, "RPBE": 0.16}, {"member": "⟨100⟩ edge dislocation", "PBEsol": 1.06, "r²SCAN": 1.11, "RPBE": 1.04}], "agreement": {"margin": 0.03, "all methods": {"on_each_member's_sign": {"agree": 4, "disagree": 0}, "on_each_pair's_order": {"agree": 6, "disagree": 0}}, "r²SCAN against PBEsol": {"on_each_member's_sign": {"agree": 4, "disagree": 0}, "on_each_pair's_order": {"agree": 6, "disagree": 0}, "mean_difference": 0.0025, "mean_absolute_difference_as_percent_of_the_mean_size": 4.0, "mean_absolute_difference_in_changes_between_members_as_percent_of_their_mean_size": 9.4}, "RPBE against PBEsol": {"on_each_member's_sign": {"agree": 4, "disagree": 0}, "on_each_pair's_order": {"agree": 6, "disagree": 0}, "mean_difference": -0.025, "mean_absolute_difference_as_percent_of_the_mean_size": 4.5, "mean_absolute_difference_in_changes_between_members_as_percent_of_their_mean_size": 2.3}}}]}